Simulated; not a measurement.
{"formula": "Na3RaAs2", "space_group": "Immm", "property": "orbital make-up of the electronic states", "method": {"name": "r²SCAN+rVV10, with Löwdin's projections of the states", "program": "our DFT code", "known_error": "In our tests on 61 crystals, our DFT code and VASP agreed within 0.05 eV on a centre and 1 point on a share nine times in ten, but another choice of orbitals often changes a share by 10 to 60% of itself, and typically moves a centre by 0.1 eV, or by 0.3 for an early metal's d and 0.7 for a metal's p."}, "notes": ["Our DFT code projects the states on free atoms' orbitals, made orthogonal by Löwdin's method, and our own script averages over energy, so counts and shares are approximate.", "A shell's centre is the mean energy of the middle 80% of its filled states, over all its element's atoms, and its marks are the means around their 10% and 90% points. Its count includes its share of the bonds, so a formally empty shell has one too.", "Energies are from the valence-band top, and states are counted down to −17 eV. A shell may have gaps between its marks, so its centre is a mean and needn't be a level. Weight in a distant band can pull a mark far out, and the centre too.", "The shares of the highest filled and the lowest empty state are means over any states that are degenerate with them. Those within 0.3 eV can differ, since a flatter band nearby can outweigh that state.", "The empty d shell of Ra is projected on for the shares, and not for the counts.", "The d shell of Ra is wide enough to take in part of the neighbours' states, so its weight in the filled states can be too high.", "The values leave out spin–orbit coupling.", "The remaining notes are on the crystal's structure and ground state.", "Nearly all the compounds of Ra from which the hull is built are copies of like elements' compounds, so a missing competing phase is likelier than usual.", "The gap in r²SCAN+rVV10 is typically 20 to 30% too narrow, by our tests."], "caution": "Some of these results are doubtful; see the notes after them.", "values": {"filled_shells": {"As 4s": {"electrons_per_atom": 1.8, "centre_eV": -9.21, "lower_mark_eV": -11.4, "upper_mark_eV": -8.3}, "As 4p": {"electrons_per_atom": 4.6, "centre_eV": -1.23, "lower_mark_eV": -2.9, "upper_mark_eV": -0.3}}, "shares_within_0.3_eV_of_the_valence_band_top_percent": {"As 4p": 85, "Ra 6d": 10, "the rest": 5}, "shares_within_0.3_eV_of_the_conduction_band_bottom_percent": {"As 4p": 33, "As 4s": 15, "Ra 6d": 11, "the rest": 42}, "shares_of_the_highest_filled_state_percent": {"As 4p": 91, "Ra 6d": 7, "the rest": 3}, "shares_of_the_lowest_empty_state_percent": {"As 4s": 23, "As 4p": 22, "Ra 6d": 2, "the rest": 53}}, "structure": {"cell": {"a": 4.839, "b": 8.993, "c": 15.418}, "sites": [["Na", "4g", 0, 0.34, 0], ["Na", "8l", 0, 0.1831, 0.341], ["Ra", "4i", 0, 0, 0.1391], ["As", "4h", 0, 0.3612, 0.5], ["As", "4j", 0.5, 0, 0.3124]], "relaxed_in": "r²SCAN+rVV10", "starting_structure": "a guess, made by putting other elements into another crystal's structure, with its cell estimated from like compounds, by learned potentials and a fit to DFT's volumes"}, "ground_state": {"method": "r²SCAN+rVV10", "program": "our DFT code", "energy_above_hull_meV_per_atom": 40, "magnetic_order": "none"}, "notes_on_the_results": {"notes": ["The rest of the states lies in shells that aren't named, such as most elements' outer s, or in no orbital, as between the atoms. At the conduction-band bottom it is so large that the named shells are a poor description. Most metals' empty p shells aren't projected on, so their neighbours' counts and shares take in part of that weight."]}, "run_times": {"this_property": ["Our DFT code, r²SCAN+rVV10 single point with density of states, 2 runs (12 atoms, 6×6×6 k-mesh, 12×12×12 k-mesh for the density of states): 81 to 97 s each on 16 vCPUs (Intel Xeon).", "Of these, the runs added for the analysis of the shells (methods run: r²SCAN+rVV10) used 26 vCPU-minutes.", "Of these, the runs added for the analysis of the band edges (methods run: r²SCAN+rVV10) used 22 vCPU-minutes.", "A calculation may also rest on runs that weren't added for it."]}}